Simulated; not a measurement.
{"formula": "Hf4AuSi4", "space_group": "C2/m", "property": "Bader charges", "method": {"name": "r²SCAN, with Bader's analysis of the density", "program": "our DFT code", "known_error": "In our tests on over 100 crystals, our DFT code's and VASP's mean charges of an element differed by 0.01 e in the median, and by about 0.3 e at most, in perchlorates, where our DFT code's match a calculation with all the electrons."}, "notes": ["Sites are numbered by element in the order of the structure's list, and are given only where an element's atoms differ by 0.05 e or more.", "A Bader charge is not an oxidation state: in a salt it's usually smaller, and in an alloy it also counts how the atoms share the space.", "Our own script averages the atoms' charges, and gives any maximum of the density on a bond between two like atoms of a non-metal or metalloid to those atoms.", "Electrons between the atoms, as in an electride, count as an atom's unless the density has a maximum there.", "The values leave out spin–orbit coupling."], "values": {"mean_charges_e": {"Hf": 1.44, "Au": -1.48, "Si": -1.07}, "charges_of_unlike_sites_e": {"Hf1": 1.4, "Hf2": 1.47, "Si1": -1.32, "Si2": -0.81}, "mean_basin_volumes_Å3": {"Hf": 14.6, "Au": 21.8, "Si": 18.2}}, "structure": {"cell": {"a": 9.756, "b": 3.799, "c": 8.813, "beta": 110.73}, "sites": [["Hf", "4i", 0.1072, 0, 0.3836], ["Hf", "4i", 0.2463, 0, 0.8376], ["Au", "2a", 0, 0, 0], ["Si", "4i", 0.3833, 0, 0.3887], ["Si", "4i", 0.4579, 0, 0.1606]], "relaxed_in": "r²SCAN", "starting_structure": "a guess, made by putting other elements into another crystal's structure, and relaxing or resizing it with learned potentials"}, "ground_state": {"method": "r²SCAN", "program": "our DFT code", "energy_above_hull_meV_per_atom": 12, "magnetic_order": "none"}, "repeats": [{"of": "Bader's analysis", "report": ["The program critic2 divided VASP's r²SCAN density of our DFT code's structure among the atoms by Bader's method.", "Bader charges, in e, as each element's mean: Hf +1.39, Au −1.49 and Si −1.01.", "Where an element's atoms differ, their charges by site are: Hf1 +1.36, Hf2 +1.42, Si1 −1.27 and Si2 −0.76."]}], "run_times": {"this_property": ["Our DFT code, r²SCAN single point with Bader charges (9 atoms, 675 k-points): 17 s on 16 vCPUs (AMD EPYC)."]}}